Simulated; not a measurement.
{"material": "Fdd2 Sr₃As₄(010) on Pnma MoO₃(100)", "family": "junctions of semiconductors and insulators", "design": {"substrate": "MoO3", "film": "Sr3As4", "fit": 1}, "method": "One abrupt interface between two stoichiometric slabs in vacuum, at 0 K, with the film strained to the substrate. Indices are on the axes of each space group's standard setting. Each crystal was relaxed beforehand in r²SCAN+rVV10 in VASP. The learned potential PET-MAD ranked its faces and endings, and with D3 chose the arrangement, and but for magnetic metals and some other magnets set the film's thinning and inner displacements and each slab's far face, which DFT holds as they are. r²SCAN+rVV10 in our DFT code (PAW, 480 eV, dipole correction) relaxed up to 6 Å on each side of the interface, and the same atoms of each slab alone, for up to three pairs of endings. The values are those of the pair with the highest work of separation less the cost of its two cuts, which is the potential's less what the bare slabs gain in DFT. Band edges are those of the unstrained bulk crystals in HSE06, plus any spin–orbit shift from r²SCAN in VASP, lined up by the atoms' potentials in each slab's middle, and followed to the interface along any field there.", "check_against_measurements": {"summary": "The valence offsets were compared with published measurements on 103 pairs, whatever face was measured, and the conduction offsets on 40, many of them derived from measured gaps. They were 0.91 and 0.93 eV off (root mean square). Half of the valence offsets were within 0.38 eV, but 19 missed by over 1 eV, and the worst by 3.9 eV. Sorted afterwards, those with a face that is said to be made neutral by a partly filled plane, or with a warning of a field, did no better than predicting no change, and those with a gap of over 6 eV were about 1.2 eV off. The work and the dipole are unchecked. About a fifth of the library was added after this comparison: most of its magnets, ordered alloys and semimetals, every crystal of over 24 atoms, and those with Pr, Nd or a noble gas.", "properties": {"valence offset": {"bar": "missed, with a mean error in a change of 0.92 eV, against a bar of 0.35 and 1.76 for predicting no change", "least_change_taken_as_resolved": "0.95 eV"}, "conduction offset": {"bar": "missed, with a mean error in a change of 0.70 eV, against a bar of 0.35 and 1.42 for predicting no change", "least_change_taken_as_resolved": "0.95 eV"}}}, "known_limit": "Our DFT code often warns that a k-mesh, which is shifted off Γ, lacks the crystal's symmetry. For 107 bulk crystals with that warning, the HSE06 gaps were within 0.1 eV of VASP's. Its effect on the slabs is untested.", "warnings": ["Nothing tests how far the two crystals would react in time, or whether this interface could be grown. Other faces, endings or oxygen contents can give very different values."], "caution": "Some of these results are doubtful; see the notes after them.", "substrate": {"formula": "MoO3", "space_group": "Pnma", "lattice_lengths_A": [13.616, 3.687, 3.901], "face": "(100)", "cells_in_the_ending": 1, "outer_planes_before_relaxing": "O, MoO at 1.8 Å, O at 2.2 Å", "on_the_relaxed_bare_face": "each element's outermost atom lies at a depth of 0.0 Å for O and 1.7 Å for Mo", "hse06_gap_eV": 3.2, "r2scan_rvv10_gap_without_spin_orbit_coupling_eV": 2.25, "spin_orbit_coupling_included": true, "bare_ionisation_energy_eV": 9.53, "bare_electron_affinity_eV": 6.32}, "film": {"formula": "Sr3As4", "space_group": "Fdd2", "lattice_lengths_A": [14.872, 17.891, 5.984], "face": "(010)", "cells_in_the_ending": 1, "outer_planes_before_relaxing": "SrAs, SrAs₂ at 1.5 Å, SrAs at 2.9 Å", "on_the_relaxed_bare_face": "each element's outermost atom lies at a depth of 0.0 Å for As and 0.0 Å for Sr", "note": "The lattice lengths are the unstrained crystal's, and the bare levels the strained film's.", "hse06_gap_eV": 1.13, "r2scan_rvv10_gap_without_spin_orbit_coupling_eV": 0.83, "spin_orbit_coupling_included": true, "bare_ionisation_energy_eV": 3.77, "bare_electron_affinity_eV": 2.64}, "fit": "2 cells of Sr₃As₄(010) on 6 of MoO₃(100), with [10-1] along [001], in 86.3 Å² and 214 atoms; the film is strained by +0.8% and −3.8% in the plane and +1.3% along its normal", "values": {"valence_offset_eV": 2.7, "conduction_offset_eV": 0.62, "work_of_separation_J_per_m2": 1.0, "shortest_distance_across_A": 2.42, "interface_dipole_eV": -3.06, "alignment": "staggered (type II), with the lower conduction edge in MoO₃ and the higher valence edge in Sr₃As₄"}, "standard_errors": {}, "definitions": {"valence_offset_eV": "The film's valence edge less the substrate's.", "conduction_offset_eV": "The film's conduction edge less the substrate's.", "work_of_separation_J_per_m2": "The energy to part the interface into two relaxed slabs, with the film still strained.", "shortest_distance_across_A": "The shortest distance between an atom of the substrate and one of the film.", "interface_dipole_eV": "How far joining raises the film's levels against the substrate's, from where a common vacuum level puts them."}, "search": ["the learned potential PET-MAD, with D3's dispersion, relaxed 32 placings, and has a work of separation of 1.16 J/m² for this one", "MoO₃ ends, before relaxing and in one cell of its face, in O, MoO at 1.8 Å, O at 2.2 Å", "Sr₃As₄ ends, before relaxing and in one cell of its face, in SrAs, SrAs₂ at 1.5 Å, SrAs at 2.9 Å"], "other_endings": [], "bonding": "shortest distance across 2.42 Å (Sr–O, the film's atom first); contacts within 1.17 times their covalent radii and 0.7 Å of both atoms' shortest: Sr–O 10.4 per nm² at 2.42–2.63 Å", "structure": {"cell_A": [[0.0, 7.803, 0.0], [-11.061, -3.901, 0.0], [0.0, 0.0, 56.0]], "symbols": "O Mo O O O O Mo O O Mo O O O O Mo O O Mo O O O O Mo O O Mo O O O O Mo O O Mo O O O O Mo O O Mo O O O O Mo O O Mo O O O O Mo O O Mo O O O O Mo O O Mo O O O O Mo O O Mo O O O O Mo O O Mo O O O O Mo O O Mo O O O O Mo O O Mo O O O O Mo O O Mo O O O O Mo O O Mo O O O O Mo O O Mo O O O O Mo O O Mo O O O O Mo O O Mo O O O O Mo O Sr As As Sr As As Sr Sr As As Sr As As Sr Sr As As Sr As As Sr Sr As As Sr As As Sr Sr As As Sr As As Sr Sr As As Sr As As Sr Sr As As Sr As As Sr Sr As As Sr As As Sr Sr As As Sr As As Sr Sr As As Sr As As Sr", "substrate_atoms": 144, "positions_from_the_learned_potential_A": [[-6.45, 0.11, 6.73], [-6.45, 0.28, 8.38], [-6.46, 2.02, 8.6], [-4.61, -0.02, 8.92], [-6.46, 3.9, 10.76], [-4.61, 1.88, 11.06], [-4.61, 3.61, 11.29], [-4.61, 3.77, 12.95], [-6.45, 1.82, 13.55], [-6.45, 1.65, 15.21], [-6.45, 3.82, 15.44], [-4.61, 1.95, 15.74], [-6.45, 1.95, 17.56], [-4.61, 0.08, 17.87], [-4.61, 2.25, 18.09], [-4.61, 2.08, 19.76], [-6.45, 0.13, 20.36], [-6.43, 0.28, 22.01], [-6.45, 2.02, 22.27], [-4.6, 0.07, 22.71], [-6.47, 3.89, 24.6], [-4.61, 1.96, 25.18], [-4.6, 3.76, 24.94], [-4.51, 4.15, 26.68], [-6.45, 4.01, 6.73], [-6.45, 4.18, 8.38], [-6.46, -1.89, 8.6], [-4.61, 3.89, 8.92], [-6.46, 0.0, 10.76], [-4.61, 5.78, 11.06], [-4.61, -0.29, 11.29], [-4.61, -0.13, 12.95], [-6.45, -2.08, 13.55], [-6.45, -2.25, 15.21], [-6.45, -0.08, 15.44], [-4.61, 5.85, 15.74], [-6.45, -1.95, 17.56], [-4.61, 3.98, 17.87], [-4.61, 6.15, 18.09], [-4.61, 5.99, 19.76], [-6.45, 4.04, 20.36], [-6.46, 4.18, 22.01], [-6.41, -1.87, 22.28], [-4.64, 3.87, 22.72], [-6.43, 0.01, 24.64], [-4.58, 5.82, 24.65], [-4.57, -0.25, 24.95], [-4.45, -0.32, 26.71], [-2.77, 0.11, 6.73], [-2.77, 0.28, 8.38], [-2.77, 2.02, 8.6], [-0.93, -0.02, 8.92], [-2.77, 3.9, 10.76], [-0.93, 1.88, 11.06], [-0.92, 3.61, 11.29], [-0.92, 3.77, 12.95], [-2.77, 1.82, 13.55], [-2.77, 1.65, 15.21], [-2.77, 3.82, 15.44], [-0.92, 1.95, 15.74], [-2.77, 1.95, 17.56], [-0.92, 0.08, 17.87], [-0.92, 2.25, 18.09], [-0.92, 2.08, 19.76], [-2.77, 0.13, 20.36], [-2.76, 0.31, 22.0], [-2.79, 2.04, 22.24], [-0.94, 0.04, 22.59], [-2.76, 3.85, 24.4], [-0.88, 1.89, 24.87], [-0.91, 3.63, 24.8], [-0.8, 4.06, 26.48], [-2.77, 4.01, 6.73], [-2.77, 4.18, 8.38], [-2.77, 5.92, 8.6], [-0.93, 3.89, 8.92], [-2.77, 0.0, 10.76], [-0.93, 5.78, 11.06], [-0.92, -0.29, 11.29], [-0.92, -0.13, 12.95], [-2.77, 5.72, 13.55], [-2.77, 5.55, 15.21], [-2.77, -0.08, 15.44], [-0.92, 5.85, 15.74], [-2.77, 5.85, 17.56], [-0.92, 3.98, 17.87], [-0.92, 6.15, 18.09], [-0.92, 5.99, 19.76], [-2.77, 4.04, 20.36], [-2.79, 4.18, 22.01], [-2.81, 5.92, 22.28], [-0.95, 3.89, 22.58], [-2.72, 0.06, 24.56], [-0.95, 5.8, 24.54], [-0.88, -0.31, 24.89], [-0.6, 7.47, 26.59], [-10.14, 4.01, 6.73], [-10.14, 4.18, 8.38], [-10.14, -1.89, 8.6], [-8.3, 3.89, 8.92], [-10.14, 0.0, 10.76], [-8.3, -2.02, 11.06], [-8.3, -0.29, 11.29], [-8.3, -0.13, 12.95], [-10.14, -2.08, 13.55], [-10.14, -2.25, 15.21], [-10.14, -0.08, 15.44], [-8.3, -1.95, 15.74], [-10.14, -1.95, 17.56], [-8.3, 3.98, 17.87], [-8.3, -1.65, 18.09], [-8.3, -1.82, 19.76], [-10.14, 4.04, 20.36], [-10.13, 4.2, 22.01], [-10.12, -1.86, 22.23], [-8.27, 3.92, 22.63], [-10.17, -0.02, 24.26], [-8.29, -2.03, 24.75], [-8.31, -0.28, 24.8], [-8.64, -0.01, 26.49], [-10.14, 0.11, 6.73], [-10.14, 0.28, 8.38], [-10.14, 2.02, 8.6], [-8.3, -0.02, 8.92], [-10.14, 3.9, 10.76], [-8.3, 1.88, 11.06], [-8.3, 3.61, 11.29], [-8.3, 3.77, 12.95], [-10.14, 1.82, 13.55], [-10.14, 1.65, 15.21], [-10.14, 3.82, 15.44], [-8.3, 1.95, 15.74], [-10.14, 1.95, 17.56], [-8.3, 0.08, 17.87], [-8.3, 2.25, 18.09], [-8.3, 2.08, 19.76], [-10.14, 0.13, 20.36], [-10.14, 0.29, 22.01], [-10.13, 2.03, 22.24], [-8.26, 0.0, 22.64], [-10.14, 3.93, 24.31], [-8.31, 1.9, 24.69], [-8.34, 3.63, 24.93], [-8.62, 3.74, 26.64], [-2.13, 3.52, 49.24], [-10.77, 1.6, 49.27], [-2.44, 0.62, 48.04], [-10.29, -3.51, 47.69], [-1.55, 6.11, 47.73], [-1.47, 2.26, 46.44], [-4.64, 2.4, 46.35], [-1.86, -0.44, 44.81], [-4.18, 5.17, 44.73], [-4.34, 1.15, 43.39], [-2.03, 3.37, 43.34], [-10.81, 1.57, 43.3], [-2.42, 0.65, 41.89], [-4.66, -1.55, 41.79], [-4.66, 2.35, 40.33], [-2.42, 4.56, 40.23], [-10.8, -2.33, 38.82], [-2.03, -0.53, 38.78], [-4.34, 5.05, 38.73], [-4.21, 1.29, 37.37], [-1.87, 3.44, 37.3], [-4.64, -1.44, 35.76], [-1.45, 6.16, 35.7], [-1.57, 2.12, 34.33], [-10.33, 0.44, 34.28], [-2.51, 4.49, 34.24], [-10.75, -2.26, 32.85], [-1.9, -0.59, 32.68], [-1.91, 3.31, 31.29], [-10.58, 1.74, 31.12], [-2.56, 0.41, 29.78], [-10.26, 4.05, 28.57], [-1.46, 6.0, 29.71], [-1.59, 2.14, 28.46], [-4.64, 1.94, 27.81], [-7.66, 1.57, 49.24], [-5.24, 3.55, 49.27], [-7.97, -1.33, 48.04], [-4.76, -1.56, 47.69], [-7.08, 4.16, 47.73], [-7.0, 0.3, 46.44], [-10.17, 0.45, 46.35], [-7.39, -2.39, 44.81], [-9.71, 3.22, 44.73], [-9.87, -0.8, 43.39], [-7.56, 1.42, 43.34], [-5.28, 3.52, 43.3], [-7.95, -1.3, 41.89], [-10.19, -3.5, 41.79], [-10.19, 0.4, 40.33], [-7.95, 2.61, 40.23], [-5.27, -0.38, 38.82], [-7.56, -2.48, 38.78], [-9.87, 3.1, 38.73], [-9.74, -0.66, 37.37], [-7.4, 1.49, 37.3], [-10.17, -3.39, 35.76], [-6.98, 4.21, 35.7], [-7.1, 0.17, 34.33], [-4.8, 2.39, 34.28], [-8.04, 2.54, 34.24], [-5.23, -0.32, 32.86], [-7.4, -2.57, 32.65], [-7.41, 1.38, 31.32], [-5.06, 3.62, 31.07], [-8.07, -1.67, 29.72], [-4.55, 5.82, 28.58], [-6.94, 3.91, 29.57], [-6.98, 0.05, 28.63], [-10.25, 0.21, 28.28]], "relaxed_positions_A": [[-6.45, 0.11, 6.73], [-6.45, 0.28, 8.38], [-6.46, 2.02, 8.6], [-4.61, -0.02, 8.92], [-6.46, 3.9, 10.76], [-4.61, 1.88, 11.06], [-4.61, 3.61, 11.29], [-4.61, 3.77, 12.95], [-6.45, 1.82, 13.55], [-6.45, 1.65, 15.21], [-6.45, 3.82, 15.44], [-4.61, 1.95, 15.74], [-6.45, 1.95, 17.56], [-4.61, 0.08, 17.87], [-4.61, 2.25, 18.09], [-4.61, 2.08, 19.76], [-6.45, 0.13, 20.36], [-6.44, 0.28, 22.02], [-6.45, 2.03, 22.24], [-4.61, 0.08, 22.68], [-6.48, 3.9, 24.59], [-4.61, 1.94, 25.14], [-4.6, 4.06, 24.94], [-4.49, 4.15, 26.69], [-6.45, 4.01, 6.73], [-6.45, 4.18, 8.38], [-6.46, -1.89, 8.6], [-4.61, 3.89, 8.92], [-6.46, 0.0, 10.76], [-4.61, 5.78, 11.06], [-4.61, -0.29, 11.29], [-4.61, -0.13, 12.95], [-6.45, -2.08, 13.55], [-6.45, -2.25, 15.21], [-6.45, -0.08, 15.44], [-4.61, 5.85, 15.74], [-6.45, -1.95, 17.56], [-4.61, 3.98, 17.87], [-4.61, 6.15, 18.09], [-4.61, 5.99, 19.76], [-6.45, 4.04, 20.36], [-6.45, 4.18, 22.02], [-6.41, -1.87, 22.25], [-4.64, 3.91, 22.67], [-6.47, 0.02, 24.51], [-4.59, 5.85, 24.66], [-4.58, 0.06, 24.94], [-4.48, -0.3, 26.64], [-2.77, 0.11, 6.73], [-2.77, 0.28, 8.38], [-2.77, 2.02, 8.6], [-0.93, -0.02, 8.92], [-2.77, 3.9, 10.76], [-0.93, 1.88, 11.06], [-0.92, 3.61, 11.29], [-0.92, 3.77, 12.95], [-2.77, 1.82, 13.55], [-2.77, 1.65, 15.21], [-2.77, 3.82, 15.44], [-0.92, 1.95, 15.74], [-2.77, 1.95, 17.56], [-0.92, 0.08, 17.87], [-0.92, 2.25, 18.09], [-0.92, 2.08, 19.76], [-2.77, 0.13, 20.36], [-2.77, 0.28, 22.02], [-2.79, 2.03, 22.23], [-0.93, 0.07, 22.55], [-2.75, 3.87, 24.4], [-0.86, 1.92, 24.84], [-0.92, 3.69, 24.81], [-0.74, 4.07, 26.48], [-2.77, 4.01, 6.73], [-2.77, 4.18, 8.38], [-2.77, 5.92, 8.6], [-0.93, 3.89, 8.92], [-2.77, 0.0, 10.76], [-0.93, 5.78, 11.06], [-0.92, -0.29, 11.29], [-0.92, -0.13, 12.95], [-2.77, 5.72, 13.55], [-2.77, 5.55, 15.21], [-2.77, -0.08, 15.44], [-0.92, 5.85, 15.74], [-2.77, 5.85, 17.56], [-0.92, 3.98, 17.87], [-0.92, 6.15, 18.09], [-0.92, 5.99, 19.76], [-2.77, 4.04, 20.36], [-2.79, 4.17, 22.02], [-2.81, 5.93, 22.25], [-0.94, 3.94, 22.56], [-2.72, 0.06, 24.42], [-0.93, 5.82, 24.54], [-0.9, -0.25, 24.84], [-0.66, 7.54, 26.54], [-10.14, 4.01, 6.73], [-10.14, 4.18, 8.38], [-10.14, -1.89, 8.6], [-8.3, 3.89, 8.92], [-10.14, 0.0, 10.76], [-8.3, -2.02, 11.06], [-8.3, -0.29, 11.29], [-8.3, -0.13, 12.95], [-10.14, -2.08, 13.55], [-10.14, -2.25, 15.21], [-10.14, -0.08, 15.44], [-8.3, -1.95, 15.74], [-10.14, -1.95, 17.56], [-8.3, 3.98, 17.87], [-8.3, -1.65, 18.09], [-8.3, -1.82, 19.76], [-10.14, 4.04, 20.36], [-10.13, 4.2, 22.02], [-10.11, -1.85, 22.21], [-8.26, 3.96, 22.61], [-10.15, -0.01, 24.23], [-8.32, -1.99, 24.77], [-8.31, -0.21, 24.84], [-8.6, 0.04, 26.53], [-10.14, 0.11, 6.73], [-10.14, 0.28, 8.38], [-10.14, 2.02, 8.6], [-8.3, -0.02, 8.92], [-10.14, 3.9, 10.76], [-8.3, 1.88, 11.06], [-8.3, 3.61, 11.29], [-8.3, 3.77, 12.95], [-10.14, 1.82, 13.55], [-10.14, 1.65, 15.21], [-10.14, 3.82, 15.44], [-8.3, 1.95, 15.74], [-10.14, 1.95, 17.56], [-8.3, 0.08, 17.87], [-8.3, 2.25, 18.09], [-8.3, 2.08, 19.76], [-10.14, 0.13, 20.36], [-10.14, 0.29, 22.02], [-10.13, 2.04, 22.21], [-8.26, 0.04, 22.61], [-10.15, 3.91, 24.26], [-8.33, 1.94, 24.71], [-8.34, 3.7, 24.92], [-8.65, 3.81, 26.61], [-2.14, 3.61, 49.26], [-10.78, 1.69, 49.29], [-2.45, 0.71, 48.06], [-10.31, -3.43, 47.71], [-1.56, 6.2, 47.75], [-1.48, 2.34, 46.46], [-4.66, 2.49, 46.37], [-1.87, -0.36, 44.83], [-4.19, 5.26, 44.75], [-4.35, 1.23, 43.41], [-2.05, 3.45, 43.36], [-10.82, 1.65, 43.32], [-2.43, 0.74, 41.91], [-4.68, -1.47, 41.81], [-4.67, 2.43, 40.35], [-2.44, 4.64, 40.25], [-10.82, -2.25, 38.84], [-2.05, -0.45, 38.8], [-4.36, 5.14, 38.75], [-4.23, 1.37, 37.38], [-1.88, 3.52, 37.32], [-4.65, -1.35, 35.78], [-1.46, 6.24, 35.72], [-1.59, 2.21, 34.35], [-10.34, 0.53, 34.3], [-2.52, 4.58, 34.26], [-10.75, -2.17, 32.85], [-1.87, -0.54, 32.69], [-1.96, 3.33, 31.31], [-10.65, 1.72, 31.15], [-2.62, 0.45, 29.85], [-10.33, 4.05, 28.55], [-1.45, 6.02, 29.62], [-1.65, 2.15, 28.49], [-4.66, 1.94, 27.77], [-7.67, 1.66, 49.26], [-5.25, 3.64, 49.29], [-7.98, -1.25, 48.06], [-4.78, -1.48, 47.71], [-7.09, 4.25, 47.75], [-7.01, 0.39, 46.46], [-10.19, 0.54, 46.37], [-7.4, -2.31, 44.83], [-9.72, 3.31, 44.75], [-9.88, -0.72, 43.41], [-7.58, 1.5, 43.36], [-5.29, 3.6, 43.32], [-7.96, -1.21, 41.91], [-10.21, -3.42, 41.81], [-10.2, 0.48, 40.35], [-7.97, 2.69, 40.25], [-5.29, -0.3, 38.84], [-7.58, -2.4, 38.8], [-9.89, 3.19, 38.75], [-9.76, -0.58, 37.38], [-7.42, 1.57, 37.32], [-10.18, -3.3, 35.78], [-6.99, 4.29, 35.72], [-7.12, 0.26, 34.35], [-4.81, 2.48, 34.3], [-8.05, 2.63, 34.26], [-5.24, -0.21, 32.85], [-7.36, -2.49, 32.65], [-7.5, 1.49, 31.37], [-5.15, 3.6, 31.03], [-8.13, -1.75, 29.72], [-4.5, 5.82, 28.57], [-6.92, 3.87, 29.38], [-6.91, -0.0, 28.83], [-10.24, 0.21, 28.33]], "largest_force_eV_per_A": 0.102}, "notes_on_the_results": {"warnings": ["The joined cell has next to no gap in r²SCAN, so the offsets depend on how the states there are filled.", "The joined cell has rearranged, moving an atom of Sr in Sr₃As₄ by 1.3 Å, and another search could end elsewhere."]}, "run_times": ["structure search with the learned potential PET-MAD and D3 (214 atoms): 660 s on 16 vCPUs (AMD EPYC).", "r²SCAN+rVV10 potentials and edges of a bulk crystal in our DFT code, 2 runs (14 to 16 atoms): 6 to 22 s each on 16 vCPUs (AMD EPYC).", "HSE06 band edges of a bulk crystal in our DFT code, 2 runs (14 to 16 atoms): 13 to 25 s each on 16 vCPUs (AMD EPYC, Intel Xeon).", "r²SCAN+rVV10 relaxation of a slab in our DFT code, 3 runs (70 to 214 atoms): 75 to 3,228 s each on 16 vCPUs (AMD EPYC, Intel Xeon).", "r²SCAN+rVV10 single point of a slab in our DFT code, 3 runs (70 to 214 atoms): 59 to 580 s each on 16 vCPUs (Intel Xeon)."]}